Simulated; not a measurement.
{"formula": "TlSr2AtO6", "space_group": "R3", "property": "Bader charges", "method": {"name": "r²SCAN, with Bader's analysis of the density", "program": "our DFT code", "known_error": "In our tests on over 100 crystals, our DFT code's and VASP's mean charges of an element differed by 0.01 e in the median, and by about 0.3 e at most, in perchlorates, where our DFT code's match a calculation with all the electrons."}, "notes": ["A Bader charge is not an oxidation state: in a salt it's usually smaller, and in an alloy it also counts how the atoms share the space.", "Our own script averages the atoms' charges, and gives any maximum of the density on a bond between two like atoms of a non-metal or metalloid to those atoms.", "The values leave out spin–orbit coupling.", "The remaining notes are on the crystal's structure and ground state.", "Nearly all the compounds of At from which the hull is built are copies of like elements' compounds, so a missing competing phase is likelier than usual.", "Spin–orbit coupling, left out unless a result names it, is strong in At. In our r²SCAN tests it raised four astatides' formation energies by 0.2 eV per At atom, lowered KAtF₄'s by as much, and narrowed the astatides' gaps by up to 0.9 eV.", "The gap in r²SCAN is typically 20 to 30% too narrow, by our tests.", "With spin–orbit coupling a gap in r²SCAN is usually too narrow, so it needn't be nearer the real one than the gap without."], "structure": {"cell": {"a": 6.036, "c": 14.757}, "sites": [["Tl", "3a", 0, 0, 0], ["Sr", "3a", 0, 0, 0.2342], ["Sr", "3a", 0, 0, 0.7356], ["At", "3a", 0, 0, 0.5031], ["O", "9b", 0.0048, 0.4111, 0.7637], ["O", "9b", 0.027, 0.6065, 0.2606]], "relaxed_in": "r²SCAN", "starting_structure": "a guess, made by putting other elements into another crystal's structure, with its cell estimated from like compounds, by learned potentials and a fit to DFT's volumes"}, "values": {"mean_charges_e": {"Tl": 1.6, "Sr": 1.64, "At": 2.73, "O": -1.27}, "mean_basin_volumes_Å3": {"Tl": 15.8, "Sr": 17.4, "At": 14.4, "O": 15.0}}, "ground_state": {"method": "r²SCAN", "program": "our DFT code", "energy_above_hull_meV_per_atom": 0, "magnetic_order": "none"}, "run_times": {"this_property": ["Our DFT code, r²SCAN single point with Bader charges (10 atoms, 6×6×6 k-mesh): 11 s on 4 vCPUs (AMD EPYC)."]}}